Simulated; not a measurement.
{"material": "Fm-3m TiC(100) on Fm-3m CaF₂(110)", "family": "metals on semiconductors and insulators", "design": {"substrate": "CaF2", "film": "TiC", "fit": 1}, "method": "One abrupt interface between two stoichiometric slabs in vacuum, at 0 K, with the film strained to the substrate. Indices are on the axes of each space group's standard setting. Each crystal was relaxed beforehand in r²SCAN+rVV10 in VASP. The learned potential PET-MAD ranked its faces and endings, and with D3 chose the arrangement, and but for magnetic metals and some other magnets set the film's thinning and inner displacements and each slab's far face, which DFT holds as they are. r²SCAN+rVV10 in our DFT code (PAW, 480 eV, dipole correction) relaxed up to 6 Å on each side of the interface, and the same atoms of each slab alone, for up to three pairs of endings. The values are those of the pair with the highest work of separation less the cost of its two cuts, which is the potential's less what the bare slabs gain in DFT. Band edges are those of the unstrained bulk crystals in HSE06, plus any spin–orbit shift from r²SCAN in VASP, lined up by the atoms' potentials in each slab's middle, and followed to the interface along any field there.", "check_against_measurements": {"summary": "The barriers were compared with published measurements on 249 pairs, whatever face was measured and with a pair's two barriers related by its measured gap, and were 0.45 eV off for electrons and 0.53 for holes (root mean square), with the largest misses on wide gaps. Their differences between two substrates under one metal beat predicting none, though for electrons only narrowly without the gaps of over 5 eV, but those between two metals on one substrate didn't: they were 0.44 eV off against 0.38, though 70% of those measured at 0.2 eV or more had the right sign. The works were compared with those of 62 pairs, mostly from liquid drops on ceramics or glass and then raised by 28% (the median by which the solid metals' calculated surface energies exceed their liquids' measured surface tensions), and were 0.76 J/m² too high on average, most of all on nitrides, SiC and diamond, and their differences were worse than predicting none (1.04 against 0.54 J/m²). The dipole is unchecked. Where two metals' barriers were calculated to differ by 0.65 eV or more, the measured difference was typically a third of that, so a ranking of metals is the calculation's, and may not hold in real contacts. The 25 electron barriers that were calculated at 0.6 eV or less, with 1.5 eV or more for holes, were 0.5 eV too low on average. About a fifth of the library was added after this comparison: most of its magnets, ordered alloys and semimetals, every crystal of over 24 atoms, and those with Pr, Nd or a noble gas. Eleven electron barriers with those metals, seven of them Cr's, were then 0.77 eV off, or 0.43 without Cr on BN, which was 2.2 eV too low. Three more were stopped unfinished.", "properties": {"electron barrier": {"bar": "missed, with an error in a change of substrate of 0.63 eV, against a bar of 0.40 and 1.31 for predicting no change", "least_change_taken_as_resolved": "0.65 eV"}, "hole barrier": {"bar": "missed, with an error in a change of substrate of 0.80 eV, against a bar of 0.40 and 1.71 for predicting no change", "least_change_taken_as_resolved": "0.8 eV"}}, "failed": {"a barrier's change between two metals on one substrate": "an error of 0.44 eV, against a bar of 0.40 and 0.38 for predicting no change", "work of separation": "an error in a change of 1.04 J/m², against a bar of 0.45 and 0.54 for predicting no change"}}, "warnings": ["Nothing tests how far the two crystals would react in time, or whether this interface could be grown. Other faces, endings or oxygen contents can give very different values."], "caution": "Some of these results are doubtful; see the notes after them.", "substrate": {"formula": "CaF2", "space_group": "Fm-3m", "lattice_lengths_A": [5.427, 5.427, 5.427], "face": "(110)", "cells_in_the_ending": 1, "outer_planes_before_relaxing": "CaF₂, CaF₂ at 1.9 Å", "on_the_relaxed_bare_face": "each element's outermost atom lies at a depth of 0.0 Å for F and 0.2 Å for Ca", "hse06_gap_eV": 9.49, "r2scan_rvv10_gap_without_spin_orbit_coupling_eV": 7.94, "spin_orbit_coupling_included": false, "bare_ionisation_energy_eV": 8.78, "bare_electron_affinity_eV": -0.71}, "film": {"formula": "TiC", "space_group": "Fm-3m", "lattice_lengths_A": [4.326, 4.326, 4.326], "face": "(100)", "cells_in_the_ending": 1, "outer_planes_before_relaxing": "TiC, TiC at 2.2 Å", "on_the_relaxed_bare_face": "each element's outermost atom lies at a depth of 0.0 Å for C and 0.1 Å for Ti", "note": "The lattice lengths are the unstrained crystal's, and the bare levels the strained film's.", "bare_work_function_eV": 4.57}, "fit": "9 cells of TiC(100) on 4 of CaF₂(110), with [01-2] along [1-1-1], in 83.3 Å² and 228 atoms; the film is strained by +2.4% and −3.4% in the plane and +0.4% along its normal", "values": {"electron_barrier_eV": 3.63, "hole_barrier_eV": 5.87, "work_of_separation_J_per_m2": 0.62, "shortest_distance_across_A": 2.08, "interface_dipole_eV": 1.65}, "standard_errors": {}, "definitions": {"electron_barrier_eV": "The substrate's conduction edge less the Fermi level.", "hole_barrier_eV": "The Fermi level less the substrate's valence edge.", "work_of_separation_J_per_m2": "The energy to part the interface into two relaxed slabs, with the film still strained.", "shortest_distance_across_A": "The shortest distance between an atom of the substrate and one of the film.", "interface_dipole_eV": "How far joining raises the film's levels against the substrate's, from where a common vacuum level puts them."}, "search": ["the learned potential PET-MAD, with D3's dispersion, relaxed 32 placings, and has a work of separation of 0.96 J/m² for this one", "CaF₂ ends, before relaxing and in one cell of its face, in CaF₂, CaF₂ at 1.9 Å", "TiC ends, before relaxing and in one cell of its face, in TiC, TiC at 2.2 Å"], "other_endings": [], "bonding": "shortest distance across 2.08 Å (Ti–F, the film's atom first); contacts within 1.17 times their covalent radii and 0.7 Å of both atoms' shortest: Ti–F 3.6 per nm² at 2.08–2.22 Å, C–Ca 3.6 per nm² at 2.60–2.62 Å, Ti–Ca 3.6 per nm² at 3.30–3.34 Å", "structure": {"cell_A": [[7.675, 5.427, 0.0], [-7.675, 5.427, 0.0], [0.0, 0.0, 44.8]], "symbols": "Ca F F Ca F F Ca F F Ca F F Ca F F Ca F F Ca F F Ca F F Ca F F Ca F F Ca F F Ca F F Ca F F Ca F F Ca F F Ca F F Ca F F Ca F F Ca F F Ca F F Ca F F Ca F F Ca F F Ca F F Ca F F Ca F F Ca F F Ca F F Ca F F Ca F F Ca F F Ca F F Ca F F Ca F F Ca F F Ca F F Ca F F Ca F F Ca F F Ca F F Ti C Ti C Ti C Ti C Ti C Ti C Ti C Ti C Ti C Ti C Ti C Ti C Ti C Ti C Ti C Ti C Ti C Ti C Ti C Ti C Ti C Ti C Ti C Ti C Ti C Ti C Ti C Ti C Ti C Ti C Ti C Ti C Ti C Ti C Ti C Ti C Ti C Ti C Ti C Ti C Ti C Ti C Ti C Ti C Ti C Ti C Ti C Ti C Ti C Ti C Ti C Ti C Ti C Ti C", "substrate_atoms": 120, "positions_from_the_learned_potential_A": [[-1.92, 8.14, 7.22], [3.84, 4.0, 7.04], [-3.83, 6.85, 7.04], [-3.84, 5.43, 8.89], [-1.92, 6.78, 9.0], [5.76, 4.08, 9.0], [-1.92, 8.14, 10.92], [3.84, 4.07, 10.88], [-3.84, 6.78, 10.88], [-3.84, 5.43, 12.81], [-1.92, 6.78, 12.81], [5.76, 4.07, 12.81], [-1.92, 8.14, 14.73], [3.84, 4.07, 14.73], [-3.84, 6.78, 14.73], [-3.84, 5.43, 16.65], [-1.92, 6.78, 16.65], [5.76, 4.07, 16.65], [-1.92, 8.14, 18.57], [3.84, 4.07, 18.57], [-3.84, 6.78, 18.57], [-3.88, 5.42, 20.46], [-1.93, 6.79, 20.5], [-1.89, 9.49, 20.51], [-1.88, 8.13, 22.38], [3.87, 4.01, 22.33], [-3.79, 6.8, 22.39], [-3.39, 5.72, 24.32], [-1.43, 6.76, 24.66], [-3.56, 8.22, 24.8], [1.92, 2.71, 7.22], [0.0, 4.0, 7.04], [0.0, 1.43, 7.04], [-7.67, 5.43, 8.89], [-5.75, 6.78, 9.0], [1.92, 4.08, 9.0], [1.92, 2.71, 10.92], [0.0, 4.07, 10.88], [0.0, 1.35, 10.88], [0.0, 0.0, 12.81], [1.92, 1.36, 12.81], [1.92, 4.07, 12.81], [1.92, 2.71, 14.73], [-0.0, 4.07, 14.73], [0.0, 1.36, 14.73], [-0.0, 0.0, 16.65], [-5.76, 6.78, 16.65], [1.92, 4.07, 16.65], [1.92, 2.71, 18.57], [-0.0, 4.07, 18.57], [-0.0, 1.36, 18.57], [-0.0, 10.83, 20.44], [1.87, 1.34, 20.55], [1.94, 4.07, 20.49], [1.93, 2.72, 22.36], [-0.0, 4.04, 22.27], [-0.02, 1.44, 22.63], [-7.51, 5.38, 24.3], [-5.49, 6.03, 24.74], [1.71, 3.83, 24.33], [1.92, 8.14, 7.22], [0.0, 9.43, 7.04], [0.0, 6.85, 7.04], [0.0, 5.43, 8.89], [1.92, 6.78, 9.0], [-5.75, 4.08, 9.0], [1.92, 8.14, 10.92], [0.0, 9.5, 10.88], [0.0, 6.78, 10.88], [-0.0, 5.43, 12.81], [1.92, 6.78, 12.81], [-5.76, 4.07, 12.81], [1.92, 8.14, 14.73], [-0.0, 9.5, 14.73], [-0.0, 6.78, 14.73], [0.0, 5.43, 16.65], [1.92, 6.78, 16.65], [-5.76, 4.07, 16.65], [1.92, 8.14, 18.57], [-0.0, 9.5, 18.57], [-0.0, 6.78, 18.57], [0.01, 5.44, 20.42], [1.96, 6.78, 20.58], [1.91, 9.47, 20.55], [1.9, 8.06, 22.52], [-0.04, 9.53, 22.43], [-0.05, 6.76, 22.36], [0.08, 5.29, 24.16], [1.99, 6.51, 24.13], [0.81, 8.8, 24.8], [-1.92, 2.71, 7.22], [-3.83, 4.0, 7.04], [3.84, 6.85, 7.04], [3.84, 5.43, 8.89], [5.76, 6.78, 9.0], [-1.92, 4.08, 9.0], [-1.92, 2.71, 10.92], [-3.84, 4.07, 10.88], [3.84, 6.78, 10.88], [3.84, 5.43, 12.81], [-1.92, 1.36, 12.81], [-1.92, 4.07, 12.81], [-1.92, 2.71, 14.73], [-3.84, 4.07, 14.73], [3.84, 6.78, 14.73], [3.84, 5.43, 16.65], [5.76, 6.78, 16.65], [-1.92, 4.07, 16.65], [-1.92, 2.71, 18.57], [-3.84, 4.07, 18.57], [3.84, 6.78, 18.57], [3.87, 5.44, 20.45], [-1.87, 1.37, 20.52], [-2.0, 4.09, 20.52], [-1.97, 2.79, 22.37], [-3.99, 4.11, 22.61], [4.01, 6.73, 22.54], [3.62, 5.05, 24.29], [5.74, 5.21, 24.74], [-1.92, 4.03, 24.28], [-7.47, 5.52, 37.66], [-5.34, 5.82, 37.76], [-5.34, 5.82, 35.57], [-7.48, 5.52, 35.59], [-7.47, 5.52, 33.42], [-5.34, 5.82, 33.43], [-5.34, 5.82, 31.26], [-7.47, 5.52, 31.26], [-7.47, 5.5, 29.1], [-5.35, 5.82, 29.08], [-5.36, 5.84, 26.95], [-7.48, 5.54, 26.9], [-1.5, 8.53, 37.66], [0.63, 8.84, 37.76], [0.63, 8.84, 35.57], [-1.51, 8.53, 35.59], [-1.5, 8.54, 33.42], [0.63, 8.84, 33.43], [0.63, 8.84, 31.26], [-1.5, 8.54, 31.26], [-1.51, 8.54, 29.08], [0.63, 8.84, 29.08], [0.66, 8.8, 26.85], [-1.49, 8.55, 26.97], [-3.21, 6.12, 37.66], [-1.08, 6.42, 37.76], [-1.08, 6.42, 35.57], [-3.21, 6.12, 35.59], [-3.21, 6.12, 33.42], [-1.08, 6.42, 33.43], [-1.08, 6.43, 31.26], [-3.21, 6.12, 31.26], [-3.22, 6.14, 29.1], [-1.09, 6.43, 29.08], [-1.1, 6.45, 26.96], [-3.22, 6.1, 26.92], [-2.36, 1.9, 37.66], [-0.23, 2.2, 37.76], [-0.23, 2.2, 35.57], [-2.36, 1.9, 35.59], [-2.36, 1.9, 33.42], [-0.23, 2.2, 33.43], [-0.22, 2.2, 31.26], [-2.36, 1.9, 31.26], [-2.36, 1.89, 29.12], [-0.23, 2.2, 29.11], [-0.23, 2.22, 27.07], [-2.36, 1.9, 26.94], [3.61, 4.92, 37.66], [5.74, 5.22, 37.76], [5.74, 5.22, 35.57], [3.61, 4.92, 35.59], [3.61, 4.92, 33.42], [5.74, 5.22, 33.43], [5.75, 5.22, 31.26], [3.61, 4.92, 31.26], [3.63, 4.9, 29.11], [5.74, 5.22, 29.08], [5.75, 5.23, 26.94], [3.6, 4.93, 26.9], [1.91, 2.5, 37.66], [-3.64, 8.23, 37.76], [-3.64, 8.23, 35.57], [1.91, 2.5, 35.59], [1.91, 2.51, 33.42], [-3.64, 8.23, 33.43], [-3.63, 8.23, 31.26], [1.91, 2.5, 31.27], [1.93, 2.49, 29.12], [-3.63, 8.23, 29.08], [-3.64, 8.23, 26.85], [1.9, 2.5, 26.99], [-4.92, 3.71, 37.66], [-2.78, 4.01, 37.76], [-2.78, 4.01, 35.57], [-4.92, 3.71, 35.59], [-4.92, 3.71, 33.42], [-2.78, 4.01, 33.43], [-2.79, 4.02, 31.26], [-4.91, 3.71, 31.26], [-4.93, 3.72, 29.09], [-2.78, 4.01, 29.09], [-2.76, 3.98, 27.03], [-4.88, 3.72, 26.92], [1.05, 6.73, 37.66], [3.19, 7.03, 37.76], [3.19, 7.03, 35.57], [1.05, 6.73, 35.59], [1.05, 6.73, 33.42], [3.19, 7.03, 33.43], [3.18, 7.03, 31.26], [1.05, 6.73, 31.26], [1.04, 6.74, 29.11], [3.18, 7.03, 29.09], [3.17, 7.04, 27.04], [1.04, 6.7, 26.94], [-0.65, 4.31, 37.66], [1.48, 4.62, 37.76], [1.48, 4.62, 35.57], [-0.65, 4.31, 35.59], [-0.65, 4.31, 33.42], [1.48, 4.61, 33.43], [1.48, 4.62, 31.26], [-0.65, 4.32, 31.26], [-0.66, 4.33, 29.12], [1.48, 4.62, 29.1], [1.49, 4.6, 27.05], [-0.63, 4.33, 26.91]], "relaxed_positions_A": [[-1.92, 8.14, 7.22], [3.84, 4.0, 7.04], [-3.83, 6.85, 7.04], [-3.84, 5.43, 8.89], [-1.92, 6.78, 9.0], [5.76, 4.08, 9.0], [-1.92, 8.14, 10.92], [3.84, 4.07, 10.88], [-3.84, 6.78, 10.88], [-3.84, 5.43, 12.81], [-1.92, 6.78, 12.81], [5.76, 4.07, 12.81], [-1.92, 8.14, 14.73], [3.84, 4.07, 14.73], [-3.84, 6.78, 14.73], [-3.84, 5.43, 16.65], [-1.92, 6.78, 16.65], [5.76, 4.07, 16.65], [-1.92, 8.14, 18.57], [3.84, 4.07, 18.57], [-3.84, 6.78, 18.57], [-3.87, 5.41, 20.48], [-1.91, 6.78, 20.44], [-1.9, 9.5, 20.48], [-1.86, 8.12, 22.38], [3.86, 3.99, 22.32], [-3.71, 6.81, 22.29], [-3.48, 5.8, 24.28], [-1.52, 6.84, 24.34], [-3.61, 8.25, 24.77], [1.92, 2.71, 7.22], [0.0, 4.0, 7.04], [0.0, 1.43, 7.04], [-7.67, 5.43, 8.89], [-5.75, 6.78, 9.0], [1.92, 4.08, 9.0], [1.92, 2.71, 10.92], [0.0, 4.07, 10.88], [0.0, 1.35, 10.88], [0.0, 0.0, 12.81], [1.92, 1.36, 12.81], [1.92, 4.07, 12.81], [1.92, 2.71, 14.73], [0.0, 4.07, 14.73], [0.0, 1.36, 14.73], [0.0, 0.0, 16.65], [-5.76, 6.78, 16.65], [1.92, 4.07, 16.65], [1.92, 2.71, 18.57], [0.0, 4.07, 18.57], [0.0, 1.36, 18.57], [-0.02, 10.85, 20.48], [1.88, 1.33, 20.53], [1.94, 4.05, 20.48], [1.93, 2.61, 22.46], [-0.01, 4.02, 22.25], [-0.14, 1.39, 22.52], [-7.53, 5.38, 24.25], [-5.6, 6.32, 24.13], [1.66, 3.88, 24.32], [1.92, 8.14, 7.22], [0.0, 9.43, 7.04], [0.0, 6.85, 7.04], [0.0, 5.43, 8.89], [1.92, 6.78, 9.0], [-5.75, 4.08, 9.0], [1.92, 8.14, 10.92], [0.0, 9.5, 10.88], [0.0, 6.78, 10.88], [0.0, 5.43, 12.81], [1.92, 6.78, 12.81], [-5.76, 4.07, 12.81], [1.92, 8.14, 14.73], [0.0, 9.5, 14.73], [0.0, 6.78, 14.73], [0.0, 5.43, 16.65], [1.92, 6.78, 16.65], [-5.76, 4.07, 16.65], [1.92, 8.14, 18.57], [0.0, 9.5, 18.57], [0.0, 6.78, 18.57], [0.03, 5.42, 20.43], [1.98, 6.78, 20.52], [1.89, 9.48, 20.49], [1.9, 8.08, 22.51], [-0.03, 9.52, 22.38], [-0.0, 6.77, 22.26], [0.04, 5.33, 24.11], [1.97, 6.49, 24.04], [0.89, 8.84, 24.74], [-1.92, 2.71, 7.22], [-3.83, 4.0, 7.04], [3.84, 6.85, 7.04], [3.84, 5.43, 8.89], [5.76, 6.78, 9.0], [-1.92, 4.08, 9.0], [-1.92, 2.71, 10.92], [-3.84, 4.07, 10.88], [3.84, 6.78, 10.88], [3.84, 5.43, 12.81], [-1.92, 1.36, 12.81], [-1.92, 4.07, 12.81], [-1.92, 2.71, 14.73], [-3.84, 4.07, 14.73], [3.84, 6.78, 14.73], [3.84, 5.43, 16.65], [5.76, 6.78, 16.65], [-1.92, 4.07, 16.65], [-1.92, 2.71, 18.57], [-3.84, 4.07, 18.57], [3.84, 6.78, 18.57], [3.85, 5.43, 20.49], [-1.9, 1.38, 20.46], [-1.99, 4.09, 20.48], [-1.99, 2.79, 22.35], [-3.99, 4.12, 22.51], [4.0, 6.73, 22.48], [3.6, 5.04, 24.26], [5.72, 5.28, 24.7], [-1.96, 4.12, 24.19], [-7.46, 5.55, 37.66], [-5.33, 5.86, 37.76], [-5.33, 5.86, 35.56], [-7.46, 5.55, 35.58], [-7.46, 5.56, 33.42], [-5.33, 5.86, 33.42], [-5.33, 5.86, 31.26], [-7.46, 5.55, 31.24], [-7.46, 5.54, 29.1], [-5.33, 5.85, 29.08], [-5.34, 5.87, 27.03], [-7.45, 5.57, 26.84], [-1.49, 8.57, 37.66], [0.64, 8.87, 37.76], [0.64, 8.87, 35.56], [-1.49, 8.57, 35.58], [-1.49, 8.57, 33.42], [0.64, 8.87, 33.42], [0.64, 8.87, 31.25], [-1.49, 8.57, 31.25], [-1.49, 8.58, 29.07], [0.65, 8.87, 29.06], [0.66, 8.84, 26.85], [-1.48, 8.57, 26.91], [-3.19, 6.16, 37.66], [-1.06, 6.46, 37.76], [-1.06, 6.46, 35.56], [-3.2, 6.16, 35.58], [-3.19, 6.16, 33.42], [-1.06, 6.46, 33.42], [-1.07, 6.47, 31.26], [-3.19, 6.16, 31.24], [-3.2, 6.17, 29.1], [-1.07, 6.46, 29.07], [-1.07, 6.47, 26.99], [-3.21, 6.14, 26.87], [-2.34, 1.94, 37.66], [-0.21, 2.24, 37.76], [-0.21, 2.24, 35.56], [-2.34, 1.94, 35.58], [-2.34, 1.94, 33.42], [-0.21, 2.24, 33.42], [-0.21, 2.24, 31.26], [-2.34, 1.94, 31.25], [-2.34, 1.93, 29.11], [-0.21, 2.24, 29.09], [-0.2, 2.25, 27.04], [-2.34, 1.95, 26.9], [3.63, 4.95, 37.66], [5.76, 5.25, 37.76], [5.76, 5.25, 35.56], [3.63, 4.95, 35.58], [3.63, 4.95, 33.42], [5.76, 5.25, 33.42], [5.76, 5.25, 31.26], [3.63, 4.95, 31.24], [3.64, 4.94, 29.1], [5.76, 5.25, 29.06], [5.76, 5.26, 26.92], [3.61, 4.97, 26.87], [1.92, 2.54, 37.66], [-3.62, 8.27, 37.76], [-3.62, 8.27, 35.56], [1.92, 2.54, 35.58], [1.92, 2.54, 33.42], [-3.62, 8.27, 33.42], [-3.61, 8.27, 31.25], [1.92, 2.54, 31.25], [1.94, 2.54, 29.11], [-3.62, 8.27, 29.07], [-3.62, 8.26, 26.85], [1.91, 2.53, 26.96], [-4.9, 3.75, 37.66], [-2.77, 4.05, 37.76], [-2.77, 4.05, 35.56], [-4.9, 3.75, 35.58], [-4.9, 3.75, 33.42], [-2.77, 4.05, 33.42], [-2.77, 4.05, 31.25], [-4.9, 3.75, 31.25], [-4.91, 3.75, 29.1], [-2.76, 4.05, 29.08], [-2.75, 4.03, 27.01], [-4.86, 3.75, 26.89], [1.07, 6.76, 37.66], [3.2, 7.06, 37.76], [3.2, 7.06, 35.56], [1.07, 6.76, 35.58], [1.07, 6.76, 33.42], [3.2, 7.06, 33.42], [3.2, 7.06, 31.26], [1.07, 6.76, 31.24], [1.06, 6.77, 29.11], [3.2, 7.06, 29.08], [3.2, 7.07, 27.02], [1.06, 6.74, 26.9], [-0.64, 4.35, 37.66], [1.5, 4.65, 37.76], [1.5, 4.65, 35.56], [-0.64, 4.35, 35.58], [-0.64, 4.35, 33.42], [1.5, 4.65, 33.42], [1.5, 4.65, 31.26], [-0.63, 4.35, 31.25], [-0.64, 4.36, 29.12], [1.5, 4.65, 29.09], [1.5, 4.64, 27.03], [-0.61, 4.35, 26.88]], "largest_force_eV_per_A": 0.055}, "notes_on_the_results": {"known_limit": "Against measurements of liquid metals on crystals with a gap, this method's works of separation did worse than predicting no change. They are those of ideal, clean faces, and can be many times the measured ones, above all on diamond, SiC and nitrides. Our DFT code often warns that a k-mesh, which is shifted off Γ, lacks the crystal's symmetry. For 107 bulk crystals with that warning, the HSE06 gaps were within 0.1 eV of VASP's. Its effect on the slabs is untested. ", "warnings": ["The joined cell has rearranged, moving an atom of F in CaF₂ by 2.2 Å, and another search could end elsewhere."]}, "run_times": ["structure search with the learned potential PET-MAD and D3 (228 atoms): 433 s on 16 vCPUs (Intel Xeon).", "r²SCAN+rVV10 potentials and edges of a bulk crystal in our DFT code (3 atoms): 9 s on 16 vCPUs (Intel Xeon).", "HSE06 band edges of a bulk crystal in our DFT code (3 atoms): 5 s on 16 vCPUs (Intel Xeon).", "r²SCAN+rVV10 relaxation of a slab in our DFT code, 3 runs (108 to 228 atoms): 33 to 1,725 s each on 16 vCPUs (Intel Xeon).", "r²SCAN+rVV10 single point of a slab in our DFT code (228 atoms): 264 s on 60 vCPUs (Intel Xeon).", "r²SCAN+rVV10 single point of a slab in our DFT code, 2 runs (108 to 120 atoms): 51 to 141 s each on 16 vCPUs (Intel Xeon)."]}